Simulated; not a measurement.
{"series": "The size of Cu on a site of Ga in crystals with a gap, at the charge -2", "what_changes": "the host", "about": "These values are gathered from the members' own records, and the series may have further members that aren't given here. A pair of members is compared in the methods that have both. The methods disagree on it if two put it in opposite orders, each by more than any stated margin, and it's otherwise too close to tell if one is within that margin. Signs are counted likewise. A percentage is null where the mean size is within the margin. Agreement between methods doesn't show that they're right.", "quantities": [{"quantity": "the relaxation volume with the Fermi level tied to the valence band's edge, in Å³", "methods_and_checks": ["Plane-wave PAW DFT, from supercells' stresses, with each method on its own lattice. Against measurements, and as a share of their mean size, HSE06 missed the volumes of 12 dopants in Si, Ge, GaAs and diamond by 20% on average, the pressure shifts of 16 levels in Si, Ge, GaAs and InP by 19%, and the traceless dipoles of 6 defects in Si and diamond by 26%, with every clear sign right. Most of those levels' shifts are largely the band's own. No other host was checked, and so no oxide or nitride."], "members": [{"member": "In0.5Ga0.5As ordered in (001) planes", "HSE06": -3.8, "DD-r²SCAN": -4.5, "r²SCAN": -5.1}, {"member": "zinc-blende GaAs", "HSE06": -3.4, "DD-r²SCAN": -3.8, "r²SCAN": -4.3}, {"member": "zinc-blende GaP", "HSE06": -4.6, "DD-r²SCAN": -5.0, "r²SCAN": -5.7}, {"member": "zinc-blende GaSb", "HSE06": -6.8, "DD-r²SCAN": -7.9, "r²SCAN": -8.5}], "agreement": {"margin": 0.7, "all methods": {"on_each_member's_sign": {"agree": 4, "disagree": 0}, "on_each_pair's_order": {"agree": 4, "disagree": 0, "too_close_to_tell": 2}}, "DD-r²SCAN against HSE06": {"on_each_member's_sign": {"agree": 4, "disagree": 0}, "on_each_pair's_order": {"agree": 4, "disagree": 0, "too_close_to_tell": 2}, "mean_difference": -0.65, "mean_absolute_difference_as_percent_of_the_mean_size": 14.0, "mean_absolute_difference_in_changes_between_members_as_percent_of_their_mean_size": 21.8}, "r²SCAN against HSE06": {"on_each_member's_sign": {"agree": 4, "disagree": 0}, "on_each_pair's_order": {"agree": 4, "disagree": 0, "too_close_to_tell": 2}, "mean_difference": -1.25, "mean_absolute_difference_as_percent_of_the_mean_size": 26.9, "mean_absolute_difference_in_changes_between_members_as_percent_of_their_mean_size": 23.6}}}]}